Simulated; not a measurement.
{"series": "Wet etching by F⁻, with 6 further water molecules: Si(SiH₃)–SiH₃, with OH or F on the centre", "what_changes": "the number of F groups on the centre", "about": "These values are gathered from the members' own records, and the series may have further members that aren't given here. A pair of members is compared in the methods that have both. The methods disagree on it if two put it in opposite orders, each by more than any stated margin, and it's otherwise too close to tell if one is within that margin. Signs are counted likewise. A percentage is null where the mean size is within the margin. Agreement between methods doesn't show that they're right.", "quantities": [{"quantity": "the free-energy barrier at 25 °C, in kJ/mol, as the largest rise from the separate reactants, their complex or an intermediate", "methods_and_checks": ["Each cluster is a free molecule, whose name gives the bond that breaks after a dash, or as atoms 1 and 2 of its SMILES, and one step's rate isn't a film's etch rate. The functionals' values are def2-TZVPD single points by PySCF 2.15.1, in SMD water unless another continuum is named, on B3LYP-D4's structures, which a learned potential proposed, and with B3LYP-D4's vibrations. Any CCSD(T) is Psi4 1.11's DLPNO, with MP2's correction to the basis limit and ωB97M-V's solvation. The separate reactants are the cluster alone, and the etchant with its waters, each at 1 mol/L but for water, which is pure. Every method's barrier is along the path whose top is the lowest found by ωB97M-V, though it may start from a minimum beside that path, and every method's highest free energy is on that same path, which needn't be the lowest by the other methods. These calculations missed their check against measurements. ωB97M-V's barriers are 13 kJ/mol (17%) off on average for molecules in water, and order 49 of 53 clearly different pairs rightly, but its differences are about as far off as the measured ones are large. Against films' etch rates it's 27 kJ/mol (30%) off for Si, Ge and their compounds, and 44 (54%) too low for metals' oxides. It orders only 24 of 35 clear pairs of films rightly, and wrongly makes nitride faster than silica in dilute HF, and Ge slower than Si in H₂O₂."], "members": [{"member": "Si(SiH₃)(OH)₂–SiH₃", "note": "Associative.", "ωB97M-V": 53.4, "PBE0-D3(BJ)": 52.8, "r²SCAN-D4": 50.6, "LC-ωPBE-D3(BJ)": 76.5, "ωB97M-V in C-PCM": 39.0}, {"member": "Si(SiH₃)F₂–SiH₃", "note": "Associative. Its record lists a doubt.", "ωB97M-V": 62.4, "PBE0-D3(BJ)": 69.1, "r²SCAN-D4": 60.1, "LC-ωPBE-D3(BJ)": 88.2, "ωB97M-V in C-PCM": 66.6}], "agreement": {"margin": 4.0, "all methods": {"on_each_member's_sign": {"agree": 2, "disagree": 0}, "on_each_pair's_order": {"agree": 1, "disagree": 0}}, "PBE0-D3(BJ) against ωB97M-V": {"on_each_member's_sign": {"agree": 2, "disagree": 0}, "on_each_pair's_order": {"agree": 1, "disagree": 0}, "mean_difference": 3.05, "mean_absolute_difference_as_percent_of_the_mean_size": 6.3, "mean_absolute_difference_in_changes_between_members_as_percent_of_their_mean_size": 81.1}, "r²SCAN-D4 against ωB97M-V": {"on_each_member's_sign": {"agree": 2, "disagree": 0}, "on_each_pair's_order": {"agree": 1, "disagree": 0}, "mean_difference": -2.55, "mean_absolute_difference_as_percent_of_the_mean_size": 4.4, "mean_absolute_difference_in_changes_between_members_as_percent_of_their_mean_size": 5.6}, "LC-ωPBE-D3(BJ) against ωB97M-V": {"on_each_member's_sign": {"agree": 2, "disagree": 0}, "on_each_pair's_order": {"agree": 1, "disagree": 0}, "mean_difference": 24.5, "mean_absolute_difference_as_percent_of_the_mean_size": 42.2, "mean_absolute_difference_in_changes_between_members_as_percent_of_their_mean_size": 30.0}, "ωB97M-V in C-PCM against ωB97M-V": {"on_each_member's_sign": {"agree": 2, "disagree": 0}, "on_each_pair's_order": {"agree": 1, "disagree": 0}, "mean_difference": -5.1, "mean_absolute_difference_as_percent_of_the_mean_size": 16.1, "mean_absolute_difference_in_changes_between_members_as_percent_of_their_mean_size": 206.7}}}, {"quantity": "the path's highest free energy above the separate reactants at 25 °C, in kJ/mol", "methods_and_checks": ["Each cluster is a free molecule, whose name gives the bond that breaks after a dash, or as atoms 1 and 2 of its SMILES, and one step's rate isn't a film's etch rate. The functionals' values are def2-TZVPD single points by PySCF 2.15.1, in SMD water unless another continuum is named, on B3LYP-D4's structures, which a learned potential proposed, and with B3LYP-D4's vibrations. Any CCSD(T) is Psi4 1.11's DLPNO, with MP2's correction to the basis limit and ωB97M-V's solvation. The separate reactants are the cluster alone, and the etchant with its waters, each at 1 mol/L but for water, which is pure. Every method's barrier is along the path whose top is the lowest found by ωB97M-V, though it may start from a minimum beside that path, and every method's highest free energy is on that same path, which needn't be the lowest by the other methods. These calculations missed their check against measurements. ωB97M-V's barriers are 13 kJ/mol (17%) off on average for molecules in water, and order 49 of 53 clearly different pairs rightly, but its differences are about as far off as the measured ones are large. Against films' etch rates it's 27 kJ/mol (30%) off for Si, Ge and their compounds, and 44 (54%) too low for metals' oxides. It orders only 24 of 35 clear pairs of films rightly, and wrongly makes nitride faster than silica in dilute HF, and Ge slower than Si in H₂O₂."], "members": [{"member": "Si(SiH₃)(OH)₂–SiH₃", "ωB97M-V": 53.4, "PBE0-D3(BJ)": 52.8, "r²SCAN-D4": 50.6, "LC-ωPBE-D3(BJ)": 76.5, "ωB97M-V in C-PCM": 39.0}, {"member": "Si(SiH₃)F₂–SiH₃", "ωB97M-V": 62.4, "PBE0-D3(BJ)": 69.1, "r²SCAN-D4": 60.1, "LC-ωPBE-D3(BJ)": 88.2, "ωB97M-V in C-PCM": 59.6}], "agreement": {"margin": 4.0, "all methods": {"on_each_member's_sign": {"agree": 2, "disagree": 0}, "on_each_pair's_order": {"agree": 1, "disagree": 0}}, "PBE0-D3(BJ) against ωB97M-V": {"on_each_member's_sign": {"agree": 2, "disagree": 0}, "on_each_pair's_order": {"agree": 1, "disagree": 0}, "mean_difference": 3.05, "mean_absolute_difference_as_percent_of_the_mean_size": 6.3, "mean_absolute_difference_in_changes_between_members_as_percent_of_their_mean_size": 81.1}, "r²SCAN-D4 against ωB97M-V": {"on_each_member's_sign": {"agree": 2, "disagree": 0}, "on_each_pair's_order": {"agree": 1, "disagree": 0}, "mean_difference": -2.55, "mean_absolute_difference_as_percent_of_the_mean_size": 4.4, "mean_absolute_difference_in_changes_between_members_as_percent_of_their_mean_size": 5.6}, "LC-ωPBE-D3(BJ) against ωB97M-V": {"on_each_member's_sign": {"agree": 2, "disagree": 0}, "on_each_pair's_order": {"agree": 1, "disagree": 0}, "mean_difference": 24.5, "mean_absolute_difference_as_percent_of_the_mean_size": 42.2, "mean_absolute_difference_in_changes_between_members_as_percent_of_their_mean_size": 30.0}, "ωB97M-V in C-PCM against ωB97M-V": {"on_each_member's_sign": {"agree": 2, "disagree": 0}, "on_each_pair's_order": {"agree": 1, "disagree": 0}, "mean_difference": -8.6, "mean_absolute_difference_as_percent_of_the_mean_size": 14.9, "mean_absolute_difference_in_changes_between_members_as_percent_of_their_mean_size": 128.9}}}]}